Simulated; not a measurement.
{"series": "Guests on sites of In at the I1 stacking fault on (0 0 0 1) in wurtzite InN", "what_changes": "the guest", "about": "These values are gathered from the members' own records, and the series may have further members that aren't given here. A pair of members is compared in the methods that have both. The methods disagree on it if two put it in opposite orders, each by more than any stated margin, and it's otherwise too close to tell if one is within that margin. Signs are counted likewise. A percentage is null where the mean size is within the margin. Agreement between methods doesn't show that they're right.", "quantities": [{"quantity": "the segregation energy on the site nearest the fault's middle, in eV", "methods_and_checks": [{"for": ["Be on a site of In, at a charge of −1", "Mg on a site of In, at a charge of −1", "Ca on a site of In, at a charge of −1", "Mn on a site of In, at a charge of −1", "Zn on a site of In, at a charge of −1"], "about": "Each energy is against a site far from the fault, and is negative where the fault binds the guest. The fault is polar: in r²SCAN an electron's potential energy steps by −0.099 eV across it, as the height rises towards the cation face. So a negative guest lies 0.099 eV higher anywhere below the fault, until free carriers screen the step. Its energies are shifted to count from the crystal on the other side, with the repeated cell's own field taken out. Every method takes r²SCAN's step, so they agree more than they otherwise would. r²SCAN relaxed a member in the DFT code, with plane waves and PAW, and any other functional is a single point on that structure, scaled to its own volume but for HSE06 and TASK. No segregation energy has been checked against a measurement."}, {"for": ["B on a site of In, neutral", "Al on a site of In, neutral", "Sc on a site of In, neutral", "Fe on a site of In, neutral", "Ga on a site of In, neutral", "Y on a site of In, neutral", "Tl on a site of In, neutral"], "about": "Each energy is against a site far from the fault, and is negative where the fault binds the guest. r²SCAN relaxed a member in the DFT code, with plane waves and PAW, and any other functional is a single point on that structure, scaled to its own volume but for HSE06 and TASK. No segregation energy has been checked against a measurement."}, {"for": ["C on a site of In, at a charge of +1", "Si on a site of In, at a charge of +1", "Ti on a site of In, at a charge of +1", "Ge on a site of In, at a charge of +1", "Zr on a site of In, at a charge of +1", "Sn on a site of In, at a charge of +1"], "about": "Each energy is against a site far from the fault, and is negative where the fault binds the guest. The fault is polar: in r²SCAN an electron's potential energy steps by −0.099 eV across it, as the height rises towards the cation face. So a positive guest lies 0.099 eV higher anywhere above the fault, until free carriers screen the step. Its energies are shifted to count from the crystal on the other side, with the repeated cell's own field taken out. Every method takes r²SCAN's step, so they agree more than they otherwise would. r²SCAN relaxed a member in the DFT code, with plane waves and PAW, and any other functional is a single point on that structure, scaled to its own volume but for HSE06 and TASK. No segregation energy has been checked against a measurement."}, {"for": ["As on a site of In, at a charge of +2", "Sb on a site of In, at a charge of +2"], "about": "Each energy is against a site far from the fault, and is negative where the fault binds the guest. The fault is polar: in r²SCAN an electron's potential energy steps by −0.099 eV across it, as the height rises towards the cation face. So a guest of charge +2 lies 0.197 eV higher anywhere above the fault, until free carriers screen the step. Its energies are shifted to count from the crystal on the other side, with the repeated cell's own field taken out. Every method takes r²SCAN's step, so they agree more than they otherwise would. r²SCAN relaxed a member in the DFT code, with plane waves and PAW, and any other functional is a single point on that structure, scaled to its own volume but for HSE06 and TASK. No segregation energy has been checked against a measurement."}], "members": [{"member": "Be on a site of In, at a charge of −1", "r2SCAN": 0.109, "HSE06": 0.116, "PBEsol": 0.1}, {"member": "B on a site of In, neutral", "note": "The lowest form found isn't the same at every site, so a lower one may have been missed at some. The guest or a neighbour lies off its site at the reference, and some sites have another form or direction, which feels its images differently. In five such cases, the DFT code's r²SCAN energies in a cell with twice the sites differed by 0.01 to 0.04 eV (2 to 28%) at the main site, and by up to 0.09 eV at others.", "r2SCAN": 0.039, "HSE06": 0.109, "PBEsol": -0.156}, {"member": "C on a site of In, at a charge of +1", "r2SCAN": 0.183, "HSE06": 0.223, "PBEsol": 0.168}, {"member": "Mg on a site of In, at a charge of −1", "r2SCAN": 0.094, "HSE06": 0.095, "PBEsol": 0.09}, {"member": "Al on a site of In, neutral", "r2SCAN": 0.021, "HSE06": 0.023, "PBEsol": 0.014}, {"member": "Si on a site of In, at a charge of +1", "r2SCAN": 0.033, "HSE06": 0.036, "PBEsol": 0.026}, {"member": "Ca on a site of In, at a charge of −1", "r2SCAN": 0.072, "HSE06": 0.07, "PBEsol": 0.077}, {"member": "Sc on a site of In, neutral", "r2SCAN": 0.018, "HSE06": 0.018, "PBEsol": 0.02}, {"member": "Ti on a site of In, at a charge of +1", "r2SCAN": 0.049, "HSE06": 0.048, "PBEsol": 0.049}, {"member": "Mn on a site of In, at a charge of −1", "note": "At some sites the cell has almost no gap, so a level is partly filled, and the guest needn't have the cell's charge.", "r2SCAN": 0.076, "HSE06": 0.082, "PBEsol": 0.068}, {"member": "Fe on a site of In, neutral", "r2SCAN": 0.021, "HSE06": 0.022, "PBEsol": 0.018}, {"member": "Zn on a site of In, at a charge of −1", "r2SCAN": 0.089, "HSE06": 0.091, "PBEsol": 0.085}, {"member": "Ga on a site of In, neutral", "r2SCAN": 0.017, "HSE06": 0.02, "PBEsol": 0.013}, {"member": "Ge on a site of In, at a charge of +1", "r2SCAN": 0.034, "HSE06": 0.037, "PBEsol": 0.03}, {"member": "As on a site of In, at a charge of +2", "r2SCAN": 0.046, "HSE06": 0.048, "PBEsol": 0.044}, {"member": "Y on a site of In, neutral", "r2SCAN": 0.004, "HSE06": 0.002, "PBEsol": 0.01}, {"member": "Zr on a site of In, at a charge of +1", "r2SCAN": 0.043, "HSE06": 0.042, "PBEsol": 0.048}, {"member": "Sn on a site of In, at a charge of +1", "r2SCAN": 0.022, "HSE06": 0.022, "PBEsol": 0.022}, {"member": "Sb on a site of In, at a charge of +2", "r2SCAN": 0.038, "HSE06": 0.037, "PBEsol": 0.038}, {"member": "Tl on a site of In, neutral", "r2SCAN": -0.016, "HSE06": -0.016, "PBEsol": -0.014}], "agreement": {"margin": 0.01, "all methods": {"on_each_member's_sign": {"agree": 18, "disagree": 1, "too_close_to_tell": 1}, "on_each_pair's_order": {"agree": 138, "disagree": 17, "too_close_to_tell": 35}}, "HSE06 against r2SCAN": {"on_each_member's_sign": {"agree": 19, "disagree": 0, "too_close_to_tell": 1}, "on_each_pair's_order": {"agree": 156, "disagree": 4, "too_close_to_tell": 30}, "mean_difference": 0.00665, "mean_absolute_difference_as_percent_of_the_mean_size": 14.4, "mean_absolute_difference_in_changes_between_members_as_percent_of_their_mean_size": 26.7}, "PBEsol against r2SCAN": {"on_each_member's_sign": {"agree": 18, "disagree": 1, "too_close_to_tell": 1}, "on_each_pair's_order": {"agree": 144, "disagree": 7, "too_close_to_tell": 39}, "mean_difference": -0.0121, "mean_absolute_difference_as_percent_of_the_mean_size": 27.5, "mean_absolute_difference_in_changes_between_members_as_percent_of_their_mean_size": 52.5}}}, {"quantity": "the segregation energy on the next site, 1.8 Å from the fault's middle, in eV", "methods_and_checks": [{"for": ["Be on a site of In, at a charge of −1", "Mg on a site of In, at a charge of −1", "Ca on a site of In, at a charge of −1", "Mn on a site of In, at a charge of −1", "Zn on a site of In, at a charge of −1"], "about": "Each energy is against a site far from the fault, and is negative where the fault binds the guest. The fault is polar: in r²SCAN an electron's potential energy steps by −0.099 eV across it, as the height rises towards the cation face. So a negative guest lies 0.099 eV higher anywhere below the fault, until free carriers screen the step. Its energies are shifted to count from the crystal on the other side, with the repeated cell's own field taken out. Every method takes r²SCAN's step, so they agree more than they otherwise would. r²SCAN relaxed a member in the DFT code, with plane waves and PAW, and any other functional is a single point on that structure, scaled to its own volume but for HSE06 and TASK. No segregation energy has been checked against a measurement."}, {"for": ["B on a site of In, neutral", "Al on a site of In, neutral", "Sc on a site of In, neutral", "Fe on a site of In, neutral", "Ga on a site of In, neutral", "Y on a site of In, neutral", "Tl on a site of In, neutral"], "about": "Each energy is against a site far from the fault, and is negative where the fault binds the guest. r²SCAN relaxed a member in the DFT code, with plane waves and PAW, and any other functional is a single point on that structure, scaled to its own volume but for HSE06 and TASK. No segregation energy has been checked against a measurement."}, {"for": ["C on a site of In, at a charge of +1", "Si on a site of In, at a charge of +1", "Ti on a site of In, at a charge of +1", "Ge on a site of In, at a charge of +1", "Zr on a site of In, at a charge of +1", "Sn on a site of In, at a charge of +1"], "about": "Each energy is against a site far from the fault, and is negative where the fault binds the guest. The fault is polar: in r²SCAN an electron's potential energy steps by −0.099 eV across it, as the height rises towards the cation face. So a positive guest lies 0.099 eV higher anywhere above the fault, until free carriers screen the step. Its energies are shifted to count from the crystal on the other side, with the repeated cell's own field taken out. Every method takes r²SCAN's step, so they agree more than they otherwise would. r²SCAN relaxed a member in the DFT code, with plane waves and PAW, and any other functional is a single point on that structure, scaled to its own volume but for HSE06 and TASK. No segregation energy has been checked against a measurement."}, {"for": ["As on a site of In, at a charge of +2", "Sb on a site of In, at a charge of +2"], "about": "Each energy is against a site far from the fault, and is negative where the fault binds the guest. The fault is polar: in r²SCAN an electron's potential energy steps by −0.099 eV across it, as the height rises towards the cation face. So a guest of charge +2 lies 0.197 eV higher anywhere above the fault, until free carriers screen the step. Its energies are shifted to count from the crystal on the other side, with the repeated cell's own field taken out. Every method takes r²SCAN's step, so they agree more than they otherwise would. r²SCAN relaxed a member in the DFT code, with plane waves and PAW, and any other functional is a single point on that structure, scaled to its own volume but for HSE06 and TASK. No segregation energy has been checked against a measurement."}], "members": [{"member": "Be on a site of In, at a charge of −1", "r2SCAN": 0.014, "HSE06": 0.015, "PBEsol": 0.017}, {"member": "B on a site of In, neutral", "note": "The lowest form found isn't the same at every site, so a lower one may have been missed at some. The guest or a neighbour lies off its site at the reference, and some sites have another form or direction, which feels its images differently. In five such cases, the DFT code's r²SCAN energies in a cell with twice the sites differed by 0.01 to 0.04 eV (2 to 28%) at the main site, and by up to 0.09 eV at others.", "r2SCAN": 0.009, "HSE06": 0.018, "PBEsol": 0.006}, {"member": "C on a site of In, at a charge of +1", "r2SCAN": 0.106, "HSE06": 0.119, "PBEsol": 0.105}, {"member": "Mg on a site of In, at a charge of −1", "r2SCAN": 0.023, "HSE06": 0.023, "PBEsol": 0.025}, {"member": "Al on a site of In, neutral", "r2SCAN": 0.011, "HSE06": 0.013, "PBEsol": 0.011}, {"member": "Si on a site of In, at a charge of +1", "r2SCAN": 0.095, "HSE06": 0.099, "PBEsol": 0.094}, {"member": "Ca on a site of In, at a charge of −1", "r2SCAN": 0.061, "HSE06": 0.056, "PBEsol": 0.059}, {"member": "Sc on a site of In, neutral", "r2SCAN": 0.034, "HSE06": 0.034, "PBEsol": 0.031}, {"member": "Ti on a site of In, at a charge of +1", "r2SCAN": 0.099, "HSE06": 0.101, "PBEsol": 0.096}, {"member": "Mn on a site of In, at a charge of −1", "note": "At some sites the cell has almost no gap, so a level is partly filled, and the guest needn't have the cell's charge.", "r2SCAN": -0.004, "HSE06": -0.008, "PBEsol": 0.004}, {"member": "Fe on a site of In, neutral", "r2SCAN": -0.006, "HSE06": 0.001, "PBEsol": -0.013}, {"member": "Zn on a site of In, at a charge of −1", "r2SCAN": 0.001, "HSE06": 0.003, "PBEsol": 0.003}, {"member": "Ga on a site of In, neutral", "r2SCAN": 0.003, "HSE06": 0.005, "PBEsol": 0.003}, {"member": "Ge on a site of In, at a charge of +1", "r2SCAN": 0.093, "HSE06": 0.096, "PBEsol": 0.092}, {"member": "As on a site of In, at a charge of +2", "r2SCAN": 0.174, "HSE06": 0.178, "PBEsol": 0.171}, {"member": "Y on a site of In, neutral", "r2SCAN": 0.064, "HSE06": 0.061, "PBEsol": 0.058}, {"member": "Zr on a site of In, at a charge of +1", "r2SCAN": 0.135, "HSE06": 0.135, "PBEsol": 0.129}, {"member": "Sn on a site of In, at a charge of +1", "r2SCAN": 0.093, "HSE06": 0.096, "PBEsol": 0.092}, {"member": "Sb on a site of In, at a charge of +2", "r2SCAN": 0.178, "HSE06": 0.182, "PBEsol": 0.176}, {"member": "Tl on a site of In, neutral", "r2SCAN": -0.027, "HSE06": -0.025, "PBEsol": -0.023}], "agreement": {"margin": 0.01, "all methods": {"on_each_member's_sign": {"agree": 15, "disagree": 0, "too_close_to_tell": 5}, "on_each_pair's_order": {"agree": 160, "disagree": 0, "too_close_to_tell": 30}}, "HSE06 against r2SCAN": {"on_each_member's_sign": {"agree": 15, "disagree": 0, "too_close_to_tell": 5}, "on_each_pair's_order": {"agree": 164, "disagree": 0, "too_close_to_tell": 26}, "mean_difference": 0.0023, "mean_absolute_difference_as_percent_of_the_mean_size": 5.7, "mean_absolute_difference_in_changes_between_members_as_percent_of_their_mean_size": 6.5}, "PBEsol against r2SCAN": {"on_each_member's_sign": {"agree": 15, "disagree": 0, "too_close_to_tell": 5}, "on_each_pair's_order": {"agree": 163, "disagree": 0, "too_close_to_tell": 27}, "mean_difference": -0.001, "mean_absolute_difference_as_percent_of_the_mean_size": 4.7, "mean_absolute_difference_in_changes_between_members_as_percent_of_their_mean_size": 5.7}}}]}